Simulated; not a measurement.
{"subject": "Diffusion of Se along the Σ9 (221)[1-10] symmetric tilt boundary of Ag (fcc)", "series": ["Solutes and the host's own atoms diffusing along the Σ9 (221)[1-10] symmetric tilt boundary of Ag (fcc), in which the moving element changes", "Diffusion of Se along grain boundaries of Ag (fcc), in which the boundary changes", "Diffusion of Se along the Σ9 (221)[1-10] symmetric tilt boundary of metals, in which the host changes"], "method": "Plane-wave PAW r²SCAN, at a cutoff of 450 eV, with no spin–orbit coupling, zero-point energy, tunnelling or entropy. The periodic cell has 120 sites and one defect, 8.7 Å from its images. Its size is fixed, as are the atoms at its second boundary, 14.0 Å away. The perfect crystal's cell has 108 sites, and meshes that are about as dense. A learned potential proposed the defect's forms and the hops between them, some of several atoms at once, within about 4.5 Å of the boundary. An optimiser of ours then relaxed on r²SCAN's forces the forms that might be lowest, and the forms and saddles of the lowest routes, aiming at 0.03 eV/Å, on 5 k-points and with a Gaussian smearing of 0.25 eV. Those runs had no spin. Hops in which atoms pass from site to site in a ring round the cell were left out. Each relaxed hop was traced from end to end, in steps that move no atom by more than about 1 Å, so a short one may have no points but its ends and its top. No frequencies were calculated. Each energy is a single point on 28 k-points, with a search for lower electronic states, extrapolated from a smearing of 0.15 eV. There the program solves a few k-points and interpolates to the rest, and the search's trials take a coarser mesh. The other methods are such single points on r²SCAN's deciding structures, on 28 k-points, scaled to their own volume of Ag: PBEsol (330 eV, lengths × 0.9869) and RPBE (330 eV, lengths × 1.0255). Lengths, charges and moments are r²SCAN's. A route is a chain of hops that carries Se on without end, at least partly along the named direction, and its migration barrier is its highest point over that defect's lowest form. A guest and its vacancy or extra atom travel together, within about half the cell's width, so routes on which they part are left out. Each activation energy counts from the lowest state in its own cell, so where the boundary binds the mover it can have a higher one than the crystal and still carry more. An activation energy adds the cost of forming that defect from the lowest state of Se in the same cell, with the host's atoms taken from or given to the perfect crystal.", "known_errors": "In random cases without a gap, a second search, twice as hard and on another potential, changed the easiest direction's value by 0.03 eV on average (2% of the mean value), and by over 0.1 eV in 4 of 32, and the other direction's by 0.02 eV on average (1% of the mean value), and by over 0.1 eV in 3 of 32. In tests, mostly of metals' grain boundaries, a new search in a cell of about twice the area changed the easiest direction's value by 0.15 eV on average (8% of the mean value), and by over 0.1 eV in 7 of 12, and the other direction's by 0.13 eV on average (6% of the mean value), and by over 0.1 eV in 3 of 11. One ordered boundary or interface at 0 K isn't a real one, which is more disordered and has many routes.", "lab_check": "This sort missed its lab check, of activation energies in metals. Differences between guests in one metal were off by 0.41 eV, or 148% of their measured size. Differences between metals' self-diffusion were off by 0.50 eV, or 54% of their measured size. Most guests' measurements are of the triple product, which includes segregation, and were compared with the route's top over the guest in the perfect crystal. The median of three of our higher-energy boundaries stood for a polycrystal. Each was taken in its easiest direction, though a real polycrystal needs the harder ones too.", "clean_boundary": {"method": "r²SCAN", "crystal": "fcc", "sigma": 9, "disorientation_deg": 38.94, "energy_J_m2": 0.464, "excess_volume_A": 0.3, "work_of_separation_J_m2": 1.58, "roomiest_hole_radius_A": 2.25, "roomiest_hole_radius_in_the_bulk_A": 2.05, "repeat_in_coincidence_cells": 1, "found_by": "A search of 3,319 trials on interatomic potentials, ranked by the learned PET-MAD, varied the grains' slide, the boundary's number of atoms and its repeat, at the crystal's composition. r²SCAN relaxed the lowest candidates, and this is the lowest of those that ended soundly, or the simplest that ties with it."}, "doubts": ["Some of these results are doubtful; see the notes after them."], "in_the_perfect_crystal": [{"defect": "Se on a site", "searched": {"PET-MAD": {"starts": 5, "forms": 1}, "r²SCAN": {"forms": 1}}, "forms": [{"form": "A", "Se": {"neighbours_A": {"Ag": [2.94, 2.94, 2.94, 2.94, 2.94, 2.94, 2.94, 2.94, 2.94, 2.95, 2.95, 2.95]}, "next_atom_beyond_those_A": 4.12, "Voronoi_volume_A3": 18.0, "from_the_nearest_Ag_site_A": 0.0, "Bader_charge_e": -0.52}, "over_the_lowest_form_eV": {"r²SCAN": 0.0}}], "lowest_form_over_the_lowest_state_of_Se_here_eV": {"r²SCAN": 0.0, "PBEsol": 0.0, "RPBE": 0.0}}, {"defect": "Se in place of Ag, with one Ag vacancy", "searched": {"PET-MAD": {"starts": 20, "forms": 6, "paths": 12}, "r²SCAN": {"forms": 1, "paths": 2, "further_tops_looked_at": 1}}, "forms": [{"form": "A", "Se": {"neighbours_A": {"Ag": [2.82, 2.82, 2.82, 2.82, 2.94, 2.94, 3.04, 3.05, 3.05, 3.05, 3.12]}, "next_atom_beyond_those_A": 3.94, "Voronoi_volume_A3": 19.6, "from_the_nearest_Ag_site_A": 0.22, "Bader_charge_e": -0.53}, "emptiest_Ag_site_before_it_was_emptied": {"neighbours_A": {"Ag": [2.9, 2.9, 2.9, 2.9, 2.9, 2.9, 2.9, 2.9, 2.9, 2.9, 2.9, 2.9]}, "next_atom_beyond_those_A": 4.11, "Voronoi_volume_A3": 17.3}, "nearest_atom_to_that_site_now_A": 2.68, "Se_to_that_A": 2.68, "over_the_lowest_form_eV": {"r²SCAN": 0.0}}], "lowest_form_over_the_lowest_state_of_Se_here_eV": {"r²SCAN": 0.6, "PBEsol": 0.76, "RPBE": 0.46}, "main_hops": [{"hop": 1, "between_forms": ["A", "A"], "atoms_that_move_A": [["Se", 2.45]], "Se_at_the_top": {"neighbours_A": {"Ag": [2.64, 2.65, 2.65, 2.65]}, "next_atom_beyond_those_A": 3.2, "Voronoi_volume_A3": 22.0, "Bader_charge_e": -0.53}, "top_over_its_two_ends_eV": {"r²SCAN": [0.28, 0.28]}, "top_over_the_lowest_form_eV": {"r²SCAN": 0.28}}, {"hop": 2, "between_forms": ["A", "A"], "atoms_that_move_A": [["Ag", 2.89]], "Ag_at_the_top": {"neighbours_A": {"Se": [2.62], "Ag": [2.66, 2.7, 2.7, 3.08, 3.09, 3.22, 3.22]}, "next_atom_beyond_those_A": 3.78, "Voronoi_volume_A3": 21.9, "Bader_charge_e": 0.1}, "top_over_its_two_ends_eV": {"r²SCAN": [0.61, 0.61]}, "top_over_the_lowest_form_eV": {"r²SCAN": 0.61}}], "lowest_route_in_any_direction": {"hops_in_a_repeat": 4, "repeat_A": 2.9, "highest_hop": 2, "migration_barrier_eV": {"r²SCAN": 0.61, "PBEsol": 0.71, "RPBE": 0.51}}}, {"defect": "Se as an interstitial, or on a site beside an interstitial Ag atom", "not_calculated": "The learned potential put this defect's forms, and any routes that it found, over 1 eV above another's."}], "at_the_boundary": [{"defect": "Se on a site", "searched": {"PET-MAD": {"starts": 22, "forms": 6}, "r²SCAN": {"forms": 2}}, "forms": [{"form": "A", "Se": {"height_A": 0.58, "neighbours_A": {"Ag": [2.72, 2.83, 2.84, 2.88, 2.9, 2.9, 2.9, 2.9, 2.94, 2.96]}, "next_atom_beyond_those_A": 3.99, "Voronoi_volume_A3": 18.5, "from_the_nearest_Ag_site_A": 0.04, "Bader_charge_e": -0.54}, "over_the_lowest_form_eV": {"r²SCAN": 0.0}}], "lowest_form_over_the_lowest_state_of_Se_here_eV": {"r²SCAN": 0.0, "PBEsol": 0.0, "RPBE": 0.0}}, {"defect": "Se in place of Ag, with one Ag vacancy", "searched": {"PET-MAD": {"starts": 132, "forms": 103, "paths": 187}, "r²SCAN": {"forms": 13, "paths": 15, "further_tops_looked_at": 8}}, "forms": [{"form": "A", "Se": {"height_A": 0.59, "neighbours_A": {"Ag": [2.68, 2.7, 2.76, 2.77, 2.83, 2.87, 2.93, 2.97, 3.25, 3.45]}, "next_atom_beyond_those_A": 3.86, "Voronoi_volume_A3": 18.8, "from_the_nearest_Ag_site_A": 0.17, "Bader_charge_e": -0.55}, "emptiest_Ag_site_before_it_was_emptied": {"height_A": 0.62, "neighbours_A": {"Ag": [2.72, 2.82, 2.83, 2.83, 2.85, 2.85, 2.86, 2.86, 2.9, 2.9]}, "next_atom_beyond_those_A": 3.98, "Voronoi_volume_A3": 17.9}, "nearest_atom_to_that_site_now_A": 1.88, "Se_to_that_A": 2.74, "host_atoms_well_off_their_sites": 1, "over_the_lowest_form_eV": {"r²SCAN": 0.0}}, {"form": "B", "Se": {"height_A": 0.6, "neighbours_A": {"Ag": [2.68, 2.69, 2.74, 2.76, 2.84, 2.88, 2.97, 2.98, 3.25]}, "next_atom_beyond_those_A": 3.6, "Voronoi_volume_A3": 19.1, "from_the_nearest_Ag_site_A": 0.21, "Bader_charge_e": -0.55}, "emptiest_Ag_site_before_it_was_emptied": {"height_A": 0.62, "neighbours_A": {"Ag": [2.72, 2.82, 2.83, 2.83, 2.85, 2.85, 2.86, 2.86, 2.9, 2.9]}, "next_atom_beyond_those_A": 3.98, "Voronoi_volume_A3": 17.9}, "nearest_atom_to_that_site_now_A": 2.35, "Se_to_that_A": 2.69, "over_the_lowest_form_eV": {"r²SCAN": 0.04}}, {"form": "C", "Se": {"height_A": 0.59, "neighbours_A": {"Ag": [2.75, 2.77, 2.78, 2.82, 2.83, 2.88, 2.9, 2.96, 3.11]}, "next_atom_beyond_those_A": 3.94, "Voronoi_volume_A3": 20.1, "from_the_nearest_Ag_site_A": 0.18, "Bader_charge_e": -0.55}, "emptiest_Ag_site_before_it_was_emptied": {"height_A": 1.22, "neighbours_A": {"Ag": [2.72, 2.83, 2.83, 2.87, 2.9, 2.9, 2.91, 2.91, 2.93, 2.93]}, "next_atom_beyond_those_A": 3.56, "Voronoi_volume_A3": 18.8}, "nearest_atom_to_that_site_now_A": 2.48, "Se_to_that_A": 2.66, "over_the_lowest_form_eV": {"r²SCAN": 0.07}}, {"form": "D", "Se": {"height_A": 0.46, "neighbours_A": {"Ag": [2.77, 2.78, 2.89, 2.89, 2.93, 2.93, 2.94, 2.95, 2.96]}, "next_atom_beyond_those_A": 3.88, "Voronoi_volume_A3": 21.9, "from_the_nearest_Ag_site_A": 0.18, "Bader_charge_e": -0.54}, "emptiest_Ag_site_before_it_was_emptied": {"height_A": 1.22, "neighbours_A": {"Ag": [2.72, 2.83, 2.83, 2.87, 2.9, 2.9, 2.91, 2.91, 2.93, 2.93]}, "next_atom_beyond_those_A": 3.56, "Voronoi_volume_A3": 18.8}, "nearest_atom_to_that_site_now_A": 2.55, "Se_to_that_A": 2.55, "over_the_lowest_form_eV": {"r²SCAN": 0.08}}, {"form": "E", "Se": {"height_A": 1.18, "neighbours_A": {"Ag": [2.75, 2.76, 2.76, 2.79, 2.92, 2.98, 2.99, 3.11, 3.11, 3.48]}, "next_atom_beyond_those_A": 3.94, "Voronoi_volume_A3": 20.5, "from_the_nearest_Ag_site_A": 0.19, "Bader_charge_e": -0.52}, "emptiest_Ag_site_before_it_was_emptied": {"height_A": 0.62, "neighbours_A": {"Ag": [2.72, 2.82, 2.83, 2.83, 2.85, 2.85, 2.86, 2.86, 2.9, 2.9]}, "next_atom_beyond_those_A": 3.98, "Voronoi_volume_A3": 17.9}, "nearest_atom_to_that_site_now_A": 1.89, "Se_to_that_A": 2.65, "host_atoms_well_off_their_sites": 1, "over_the_lowest_form_eV": {"r²SCAN": 0.13}}], "lowest_form_over_the_lowest_state_of_Se_here_eV": {"r²SCAN": 0.34, "PBEsol": 0.41, "RPBE": 0.25}, "main_hops": [{"hop": 1, "between_forms": ["one that isn't listed", "one that isn't listed"], "atoms_that_move_A": [["Se", 2.56]], "Se_at_the_top": {"height_A": 1.25, "neighbours_A": {"Ag": [2.64, 2.69, 2.69, 2.72, 2.88, 3.02, 3.32, 3.41, 3.43, 3.43]}, "next_atom_beyond_those_A": 3.81, "Voronoi_volume_A3": 21.2, "Bader_charge_e": -0.53}, "top_over_the_lowest_form_eV": {"r²SCAN": 0.17}}, {"hop": 2, "between_forms": ["C", "E"], "atoms_that_move_A": [["Se", 2.49], ["Ag", 0.92]], "Se_at_the_top": {"height_A": 0.34, "neighbours_A": {"Ag": [2.65, 2.68, 2.73, 2.85, 2.87, 2.92]}, "next_atom_beyond_those_A": 3.34, "Voronoi_volume_A3": 21.1, "Bader_charge_e": -0.53}, "top_over_its_two_ends_eV": {"r²SCAN": [0.13, 0.08]}, "top_over_the_lowest_form_eV": {"r²SCAN": 0.21}}, {"hop": 3, "between_forms": ["E", "one that isn't listed"], "atoms_that_move_A": [["Ag", 2.54], ["Ag", 0.84]], "Ag_at_the_top": {"height_A": 0.46, "neighbours_A": {"Se": [2.63], "Ag": [2.75, 2.76, 2.85, 2.92, 2.92, 3.19, 3.34]}, "next_atom_beyond_those_A": 3.39, "Voronoi_volume_A3": 20.7, "Bader_charge_e": 0.09}, "top_over_the_lowest_form_eV": {"r²SCAN": 0.22}}, {"hop": 4, "between_forms": ["C", "A"], "atoms_that_move_A": [["Ag", 2.61], ["Ag", 0.99]], "Ag_at_the_top": {"height_A": 0.4, "neighbours_A": {"Ag": [2.68, 2.76, 2.84, 2.89, 2.96, 3.05, 3.27, 3.33, 3.37], "Se": [2.73]}, "next_atom_beyond_those_A": 3.64, "Voronoi_volume_A3": 20.6, "Bader_charge_e": 0.09}, "top_over_its_two_ends_eV": {"r²SCAN": [0.16, 0.23]}, "top_over_the_lowest_form_eV": {"r²SCAN": 0.23}}, {"hop": 5, "between_forms": ["one that isn't listed", "one that isn't listed"], "atoms_that_move_A": [["Ag", 2.61], ["Ag", 1.29]], "Ag_at_the_top": {"height_A": 0.57, "neighbours_A": {"Ag": [2.75, 2.79, 2.8, 2.81, 2.82, 3.1, 3.31, 3.33, 3.34, 3.39]}, "next_atom_beyond_those_A": 3.57, "Voronoi_volume_A3": 20.9, "Bader_charge_e": 0.04}, "top_over_the_lowest_form_eV": {"r²SCAN": 0.34}}, {"hop": 6, "between_forms": ["one that isn't listed", "E"], "atoms_that_move_A": [["Ag", 2.58], ["Ag", 2.01], ["Ag", 1.21]], "Ag_at_the_top": {"height_A": 0.82, "neighbours_A": {"Ag": [2.72, 2.74, 2.75, 2.77, 2.81, 2.97, 3.11, 3.27, 3.28]}, "next_atom_beyond_those_A": 3.58, "Voronoi_volume_A3": 19.9, "Bader_charge_e": 0.01}, "top_over_the_lowest_form_eV": {"r²SCAN": 0.34}}, {"hop": 7, "between_forms": ["D", "E"], "atoms_that_move_A": [["Ag", 2.78], ["Se", 2.61], ["Ag", 1.98]], "Se_at_the_top": {"height_A": 0.13, "neighbours_A": {"Ag": [2.81, 2.89, 2.91, 2.91, 2.92, 3.01, 3.03, 3.12, 3.29, 3.33]}, "next_atom_beyond_those_A": 3.72, "Voronoi_volume_A3": 21.2, "Bader_charge_e": -0.53}, "top_over_its_two_ends_eV": {"r²SCAN": [0.34, 0.29]}, "top_over_the_lowest_form_eV": {"r²SCAN": 0.42}}], "lowest_route_along_[1-10]": {"hops_in_a_repeat": 8, "repeat_A": {"[1-10]": 2.9, "[11-4]": 0.0}, "highest_hop": 4, "migration_barrier_eV": {"r²SCAN": 0.23, "PBEsol": 0.25, "RPBE": 0.2}}, "lowest_route_along_[11-4]": {"hops_in_a_repeat": 18, "repeat_A": {"[1-10]": 0.0, "[11-4]": 8.71}, "highest_hop": 7, "migration_barrier_eV": {"r²SCAN": 0.42, "PBEsol": 0.42, "RPBE": 0.43}}}, {"defect": "Se as an interstitial, or on a site beside an interstitial Ag atom", "searched": {"PET-MAD": {"starts": 142, "forms": 38, "paths": 397}, "r²SCAN": {"forms": 6, "paths": 5, "further_tops_looked_at": 16}}, "forms": [{"form": "A", "Se": {"height_A": 0.58, "neighbours_A": {"Ag": [2.54, 2.61, 2.62, 2.68, 2.69, 2.71, 2.76, 2.77]}, "next_atom_beyond_those_A": 3.61, "Voronoi_volume_A3": 16.3, "from_the_nearest_Ag_site_A": 2.1, "Bader_charge_e": -0.5}, "over_the_lowest_form_eV": {"r²SCAN": 0.0}}, {"form": "B", "Se": {"height_A": 0.67, "neighbours_A": {"Ag": [2.59, 2.64, 2.67, 2.67]}, "next_atom_beyond_those_A": 2.94, "Voronoi_volume_A3": 19.1, "from_the_nearest_Ag_site_A": 0.58, "Bader_charge_e": -0.49}, "Ag_atom_farthest_off_a_site": {"height_A": 0.42, "neighbours_A": {"Se": [2.64], "Ag": [2.64, 2.65, 2.65, 2.72, 2.72, 2.85, 2.85]}, "next_atom_beyond_those_A": 3.49, "Voronoi_volume_A3": 17.0, "from_the_nearest_Ag_site_A": 2.1}, "Se_to_that_A": 2.64, "host_atoms_well_off_their_sites": 1, "over_the_lowest_form_eV": {"r²SCAN": 0.13}}, {"form": "C", "Se": {"height_A": 0.58, "neighbours_A": {"Ag": [2.74, 2.79, 2.81, 2.82, 2.9, 2.93, 2.98, 3.04, 3.04, 3.06]}, "next_atom_beyond_those_A": 3.84, "Voronoi_volume_A3": 19.1, "from_the_nearest_Ag_site_A": 0.12, "Bader_charge_e": -0.54}, "Ag_atom_farthest_off_a_site": {"height_A": 0.56, "neighbours_A": {"Ag": [2.58, 2.6, 2.66, 2.68, 2.69, 2.72, 2.75, 2.82]}, "next_atom_beyond_those_A": 3.3, "Voronoi_volume_A3": 16.4, "from_the_nearest_Ag_site_A": 2.15}, "Se_to_that_A": 3.99, "host_atoms_well_off_their_sites": 1, "over_the_lowest_form_eV": {"r²SCAN": 0.19}}, {"form": "D", "Se": {"height_A": 0.35, "neighbours_A": {"Ag": [2.69, 2.7, 2.74, 2.77, 2.79, 2.8, 3.05, 3.08, 3.09, 3.19]}, "next_atom_beyond_those_A": 3.64, "Voronoi_volume_A3": 18.4, "from_the_nearest_Ag_site_A": 0.43, "Bader_charge_e": -0.52}, "Ag_atom_farthest_off_a_site": {"height_A": 0.62, "neighbours_A": {"Ag": [2.57, 2.61, 2.68, 2.73, 2.73, 2.8, 2.84, 3.13], "Se": [2.69]}, "next_atom_beyond_those_A": 3.58, "Voronoi_volume_A3": 16.5, "from_the_nearest_Ag_site_A": 2.03}, "Se_to_that_A": 2.69, "host_atoms_well_off_their_sites": 1, "over_the_lowest_form_eV": {"r²SCAN": 0.26}}], "lowest_form_over_the_lowest_state_of_Se_here_eV": {"r²SCAN": 0.58, "PBEsol": 0.63, "RPBE": 0.48}, "main_hops": [{"hop": 1, "between_forms": ["A", "B"], "atoms_that_move_A": [["Se", 2.23], ["Ag", 2.06]], "Se_at_the_top": {"height_A": 0.57, "neighbours_A": {"Ag": [2.53, 2.53, 2.7, 2.74, 2.8, 2.81, 2.93]}, "next_atom_beyond_those_A": 3.26, "Voronoi_volume_A3": 17.8, "Bader_charge_e": -0.5}, "top_over_its_two_ends_eV": {"r²SCAN": [0.42, 0.29]}, "top_over_the_lowest_form_eV": {"r²SCAN": 0.42}}, {"hop": 2, "between_forms": ["C", "C"], "atoms_that_move_A": [["Ag", 2.45]], "Ag_at_the_top": {"height_A": 0.62, "neighbours_A": {"Ag": [2.53, 2.53, 2.63, 2.71, 2.71, 2.78, 2.78]}, "next_atom_beyond_those_A": 3.42, "Voronoi_volume_A3": 17.1, "Bader_charge_e": -0.02}, "top_over_its_two_ends_eV": {"r²SCAN": [0.45, 0.45]}, "top_over_the_lowest_form_eV": {"r²SCAN": 0.64}}, {"hop": 3, "between_forms": ["C", "D"], "atoms_that_move_A": [["Ag", 2.45], ["Ag", 2.38]], "Ag_at_the_top": {"height_A": 0.57, "neighbours_A": {"Ag": [2.58, 2.58, 2.77, 2.8, 2.81, 2.9, 3.14, 3.22, 3.28], "Se": [2.79]}, "next_atom_beyond_those_A": 3.77, "Voronoi_volume_A3": 18.0, "Bader_charge_e": 0.04}, "top_over_its_two_ends_eV": {"r²SCAN": [0.47, 0.4]}, "top_over_the_lowest_form_eV": {"r²SCAN": 0.66}}], "lowest_route_along_[1-10]": {"hops_in_a_repeat": 2, "repeat_A": {"[1-10]": 2.9, "[11-4]": 0.0}, "highest_hop": 1, "migration_barrier_eV": {"r²SCAN": 0.42, "PBEsol": 0.51, "RPBE": 0.39}}, "lowest_route_along_[11-4]": {"hops_in_a_repeat": 10, "repeat_A": {"[1-10]": 2.9, "[11-4]": 8.71}, "highest_hop": 3, "migration_barrier_eV": {"r²SCAN": 0.66, "PBEsol": 0.8, "RPBE": 0.64}}}], "result": {"in the perfect crystal": {"carried_in_r²SCAN_by": "Se in place of Ag, with one Ag vacancy", "activation_energy_eV": {"r²SCAN": 1.21, "PBEsol": 1.47, "RPBE": 0.97}}, "along [1-10]": {"carried_in_r²SCAN_by": "Se in place of Ag, with one Ag vacancy", "activation_energy_eV": {"r²SCAN": 0.57, "PBEsol": 0.66, "RPBE": 0.45}}, "along [11-4]": {"carried_in_r²SCAN_by": "Se in place of Ag, with one Ag vacancy", "activation_energy_eV": {"r²SCAN": 0.76, "PBEsol": 0.84, "RPBE": 0.69}}, "segregation_energy_eV_negative_if_bound": {"r²SCAN": -0.33, "PBEsol": -0.36, "RPBE": -0.28}, "easiest_top_over_the_lowest_state_in_the_perfect_crystal_eV": {"r²SCAN": 0.24, "PBEsol": 0.3, "RPBE": 0.17}, "easiest_direction_less_the_perfect_crystal_eV": {"r²SCAN": -0.64, "PBEsol": -0.81, "RPBE": -0.52}, "agreement": "The methods agree on the sign. In r²SCAN, PBEsol and RPBE the activation energy is lower along the boundary. They span 0.29 eV, or 36% of the largest.", "with_the_segregation_energy_counted": {"about": "That difference plus the segregation energy is the change in the activation energy of the flux of Se, while it's dilute and in equilibrium with the perfect crystal. A strongly bound one soon fills its sites, and then gains less.", "easiest_direction_less_the_perfect_crystal_eV": {"r²SCAN": -0.97, "PBEsol": -1.17, "RPBE": -0.8}, "agreement": "The methods agree on the sign. In r²SCAN, PBEsol and RPBE that flux has a lower activation energy along the boundary. They span 0.37 eV, or 32% of the largest."}, "log10_rates": {"about": "The common logarithm of (kT/h) exp(−E/kT), per second, with that activation energy as E. The prefactor is assumed, and entropies and correlation are left out, so it may be off by a few powers of ten.", "at_100_C": {"easiest direction": {"r²SCAN": 5.2, "PBEsol": 4.0, "RPBE": 6.8, "spread": 2.8}, "perfect crystal": {"r²SCAN": -3.5, "PBEsol": -7.0, "RPBE": -0.2, "spread": 6.8}}, "at_400_C": {"easiest direction": {"r²SCAN": 8.9, "PBEsol": 8.2, "RPBE": 9.8, "spread": 1.6}, "perfect crystal": {"r²SCAN": 4.1, "PBEsol": 2.1, "RPBE": 5.9, "spread": 3.8}}}}, "structures": {"of": "Se in place of Ag, with one Ag vacancy, at the boundary, relaxed in r²SCAN", "cell_A": [[8.7081, 0.0, 0.0], [0.0, 8.7081, 0.0], [0.0, 0.0, 27.9773]], "boundary_at_z_A": 13.99, "symbols": "Ag Ag Ag Ag Ag Ag Ag Ag Ag Ag Ag Ag Ag Ag Ag Ag Ag Ag Ag Ag Ag Ag Ag Ag Ag Ag Ag Ag Ag Ag Ag Ag Ag Ag Ag Ag Ag Ag Ag Ag Ag Ag Ag Ag Ag Ag Ag Ag Ag Ag Ag Ag Ag Ag Ag Ag Ag Ag Ag Ag Ag Ag Ag Ag Ag Ag Ag Ag Ag Ag Ag Ag Ag Ag Ag Ag Ag Ag Ag Ag Ag Ag Ag Ag Ag Ag Ag Ag Ag Ag Ag Ag Ag Ag Ag Ag Ag Ag Ag Ag Ag Ag Ag Ag Ag Ag Ag Ag Ag Ag Ag Ag Ag Ag Ag Ag Ag Ag Se", "lowest_form_A": [[1.45, 1.01, 0.62], [0.0, 3.36, 1.22], [1.45, 5.84, 1.8], [0.0, 1.49, 26.17], [1.45, 7.72, 26.75], [0.0, 5.37, 27.36], [4.35, 1.01, 0.62], [2.9, 3.36, 1.22], [4.35, 5.84, 1.8], [2.9, 1.49, 26.17], [4.35, 7.72, 26.75], [2.9, 5.37, 27.36], [7.26, 1.01, 0.62], [5.8, 3.36, 1.22], [7.26, 5.84, 1.8], [5.8, 1.49, 26.17], [7.26, 7.72, 26.75], [5.8, 5.37, 27.36], [0.0, 8.21, 2.55], [1.45, 1.93, 3.3], [0.0, 4.39, 3.92], [1.45, 6.8, 4.6], [-0.0, 0.5, 5.33], [1.45, 2.95, 5.99], [-0.0, 5.37, 6.66], [1.44, 7.78, 7.38], [-0.01, 1.5, 8.04], [1.45, 3.94, 8.74], [-0.0, 6.34, 9.44], [1.45, 8.79, 10.12], [-0.01, 2.47, 10.71], [1.47, 4.93, 11.54], [-0.01, 7.35, 12.17], [1.49, 1.05, 12.91], [1.51, 7.56, 14.59], [0.03, 5.3, 15.24], [1.52, 2.84, 15.75], [0.02, 0.46, 16.48], [1.47, 6.73, 17.24], [0.01, 4.29, 17.88], [1.46, 1.91, 18.52], [0.01, 8.21, 19.27], [1.46, 5.77, 19.92], [0.0, 3.34, 20.61], [1.46, 0.96, 21.31], [0.01, 7.24, 22.0], [1.46, 4.8, 22.64], [0.0, 2.41, 23.38], [1.46, 0.01, 24.06], [0.0, 6.26, 24.68], [1.45, 3.84, 25.43], [2.9, 8.21, 2.55], [4.35, 1.94, 3.3], [2.9, 4.39, 3.92], [4.35, 6.8, 4.6], [2.9, 0.5, 5.34], [4.35, 2.94, 5.99], [2.89, 5.37, 6.66], [4.34, 7.77, 7.38], [2.9, 1.5, 8.06], [4.34, 3.93, 8.71], [2.88, 6.34, 9.43], [4.34, 8.77, 10.11], [2.91, 2.51, 10.81], [4.31, 4.95, 11.49], [2.89, 7.33, 12.16], [4.31, 1.07, 12.87], [4.34, 7.62, 14.59], [3.07, 5.02, 14.21], [4.33, 2.83, 15.74], [2.9, 0.47, 16.48], [4.34, 6.76, 17.26], [2.91, 4.32, 17.78], [4.36, 1.9, 18.54], [2.9, 8.21, 19.27], [4.36, 5.76, 19.92], [2.91, 3.35, 20.59], [4.36, 0.96, 21.31], [2.91, 7.24, 21.99], [4.36, 4.8, 22.64], [2.91, 2.41, 23.38], [4.36, 0.01, 24.06], [2.91, 6.26, 24.68], [4.35, 3.84, 25.43], [5.8, 8.2, 2.54], [7.26, 1.93, 3.3], [5.8, 4.39, 3.92], [7.25, 6.8, 4.6], [5.8, 0.49, 5.33], [7.25, 2.95, 5.98], [5.8, 5.37, 6.66], [7.25, 7.77, 7.37], [5.8, 1.5, 8.03], [7.25, 3.94, 8.71], [5.8, 6.34, 9.43], [7.24, 8.77, 10.11], [5.78, 2.49, 10.73], [7.23, 4.92, 11.48], [5.82, 7.32, 12.17], [7.2, 1.09, 12.86], [5.63, 3.43, 13.37], [7.27, 7.64, 14.58], [5.77, 5.33, 15.27], [7.22, 2.82, 15.76], [5.81, 0.46, 16.49], [7.27, 6.74, 17.26], [5.82, 4.29, 17.89], [7.27, 1.89, 18.53], [5.81, 8.21, 19.27], [7.26, 5.78, 19.95], [5.81, 3.34, 20.61], [7.26, 0.96, 21.32], [5.8, 7.24, 21.99], [7.26, 4.8, 22.66], [5.81, 2.41, 23.38], [7.26, 0.01, 24.06], [5.81, 6.26, 24.68], [7.26, 3.84, 25.44], [0.16, 3.35, 13.4]], "top_of_the_easiest_route_A": [[1.45, 1.01, 0.62], [0.0, 3.36, 1.22], [1.45, 5.84, 1.8], [0.0, 1.49, 26.17], [1.45, 7.72, 26.75], [0.0, 5.37, 27.36], [4.35, 1.01, 0.62], [2.9, 3.36, 1.22], [4.35, 5.84, 1.8], [2.9, 1.49, 26.17], [4.35, 7.72, 26.75], [2.9, 5.37, 27.36], [7.26, 1.01, 0.62], [5.8, 3.36, 1.22], [7.26, 5.84, 1.8], [5.8, 1.49, 26.17], [7.26, 7.72, 26.75], [5.8, 5.37, 27.36], [0.0, 8.19, 2.55], [1.46, 1.9, 3.3], [0.01, 4.35, 3.92], [1.46, 6.75, 4.59], [0.01, 0.44, 5.34], [1.46, 2.87, 5.99], [0.02, 5.3, 6.66], [1.46, 7.68, 7.38], [0.0, 1.39, 8.05], [1.48, 3.84, 8.73], [0.01, 6.22, 9.47], [1.45, 8.65, 10.16], [0.07, 2.37, 10.68], [1.49, 4.77, 11.58], [-0.01, 7.15, 12.21], [1.41, 8.1, 14.4], [0.09, 5.54, 14.99], [1.4, 3.11, 15.94], [-0.05, 0.62, 16.51], [1.47, 6.89, 17.07], [-0.05, 4.5, 17.86], [1.41, 2.05, 18.57], [-0.02, 8.31, 19.24], [1.42, 5.91, 19.9], [-0.03, 3.46, 20.61], [1.43, 1.04, 21.3], [-0.02, 7.33, 21.99], [1.43, 4.88, 22.64], [-0.01, 2.46, 23.38], [1.44, 0.05, 24.06], [-0.01, 6.3, 24.68], [1.45, 3.86, 25.43], [2.9, 8.19, 2.54], [4.36, 1.9, 3.29], [2.91, 4.35, 3.91], [4.36, 6.75, 4.58], [2.91, 0.43, 5.33], [4.36, 2.87, 5.98], [2.91, 5.29, 6.65], [4.36, 7.66, 7.35], [2.9, 1.4, 8.04], [4.36, 3.83, 8.69], [2.89, 6.21, 9.44], [4.36, 8.6, 10.01], [2.95, 2.34, 10.77], [4.31, 4.78, 11.49], [2.9, 7.2, 12.16], [4.58, 0.78, 12.61], [2.63, 2.32, 13.59], [4.22, 7.73, 14.63], [2.98, 5.18, 14.29], [4.27, 3.06, 15.86], [2.85, 0.66, 16.48], [4.33, 6.87, 17.24], [2.86, 4.5, 17.87], [4.31, 2.04, 18.57], [2.87, 8.32, 19.23], [4.33, 5.88, 19.94], [2.88, 3.46, 20.62], [4.33, 1.04, 21.31], [2.89, 7.33, 21.98], [4.34, 4.88, 22.66], [2.89, 2.46, 23.38], [4.34, 0.05, 24.06], [2.89, 6.3, 24.68], [4.35, 3.86, 25.44], [5.81, 8.19, 2.54], [7.26, 1.9, 3.3], [5.81, 4.35, 3.91], [7.26, 6.75, 4.59], [5.81, 0.43, 5.31], [7.27, 2.88, 5.97], [5.82, 5.29, 6.65], [7.26, 7.67, 7.38], [5.82, 1.39, 8.01], [7.28, 3.84, 8.69], [5.82, 6.19, 9.44], [7.26, 8.62, 10.12], [5.84, 2.39, 10.68], [7.25, 4.73, 11.51], [5.84, 7.06, 12.24], [7.41, 1.0, 12.73], [5.53, 3.25, 13.41], [7.18, 7.8, 14.61], [5.77, 5.43, 15.13], [7.18, 3.01, 15.8], [5.74, 0.62, 16.5], [7.24, 6.86, 17.21], [5.78, 4.45, 17.88], [7.23, 2.04, 18.54], [5.78, 8.33, 19.26], [7.23, 5.9, 19.94], [5.78, 3.45, 20.62], [7.24, 1.04, 21.3], [5.78, 7.33, 22.0], [7.24, 4.88, 22.66], [5.79, 2.46, 23.38], [7.25, 0.05, 24.06], [5.8, 6.3, 24.68], [7.25, 3.86, 25.43], [0.06, 3.22, 13.45]]}, "notes_on_the_results": {"doubts": ["For Se in place of Ag, with one Ag vacancy, at the boundary: its highest hop along [11-4] moves 3 atoms at once, by 7.4 Å in all, in a cell only 8.7 Å wide, so its barrier may depend on that width."]}, "run_times": ["search for forms and paths on the learned potential PET-MAD, 22 runs (107 to 121 atoms): 1 to 969 s each on 8 vCPUs (AMD EPYC, AMD EPYC 9755, Intel Xeon).", "search for forms and paths on the learned potential PET-MAD, 3 runs (119 to 121 atoms): 39 to 1,376 s each on 16 vCPUs (AMD EPYC, AMD EPYC 9755).", "r²SCAN relaxations of forms, paths and saddles in the DFT code, 47 runs (107 to 121 atoms): 112 to 1,839 s each on 8 vCPUs (AMD EPYC, Intel Xeon).", "r²SCAN single point, with a search for lower electronic states, in the DFT code, 8 runs (108 to 120 atoms): 41 to 112 s each on one H200.", "PBEsol stresses of the perfect crystal, for its lattice, in the DFT code (1 atoms): 7 s on 16 vCPUs (AMD EPYC).", "PBEsol single point, with a search for lower electronic states, in the DFT code, 3 runs (119 to 120 atoms): 23 to 27 s each on one H100.", "RPBE stresses of the perfect crystal, for its lattice, in the DFT code (1 atoms): 5 s on 16 vCPUs (AMD EPYC).", "RPBE single point, with a search for lower electronic states, in the DFT code, 2 runs (119 to 120 atoms): 20 to 24 s each on one H100.", "r²SCAN relaxations of forms, paths and saddles in the DFT code, 8 runs (119 atoms): 13 to 30 s each on one H100.", "force constants on the learned potential PET-MAD, from which DFT's optimiser starts, 7 runs (119 atoms): 40 to 59 s each on 8 vCPUs (AMD EPYC 9755).", "r²SCAN single point, with a search for lower electronic states, in the DFT code, 6 runs (119 atoms): 45 to 61 s each on one H100.", "PBEsol single point, with a search for lower electronic states, in the DFT code, 4 runs (108 to 119 atoms): 18 to 27 s each on one H200.", "RPBE single point, with a search for lower electronic states, in the DFT code, 5 runs (108 to 119 atoms): 12 to 29 s each on one H200.", "r²SCAN single point, with a search for lower electronic states, in the DFT code, 12 runs (107 to 121 atoms): 142 to 1,843 s each on 16 vCPUs (AMD EPYC, Intel Xeon).", "PBEsol single point, with a search for lower electronic states, in the DFT code, 8 runs (107 to 121 atoms): 62 to 493 s each on 16 vCPUs (AMD EPYC, Intel Xeon).", "RPBE single point, with a search for lower electronic states, in the DFT code, 8 runs (107 to 121 atoms): 65 to 1,204 s each on 16 vCPUs (AMD EPYC, Intel Xeon)."]}